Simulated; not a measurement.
{"reaction": "Ir(acac)(cod) + CH3OH → IrH(CH3O)(acac)(cod)", "what": "Oxidative addition in the gas: the metal inserts into the O–H bond of CH3OH.", "abbreviations": {"acac": "acetylacetonate, C5H7O2", "cod": "1,5-cyclooctadiene, C8H12"}, "about": "One reaction of two uncharged molecules in the gas. The first is a precursor for atomic layer or chemical vapour deposition, a fragment of one or the product of its earlier exchanges, and the other a co-reactant, etchant, by-product or radical that it may meet. Such reactions run where doses overlap, and are only analogues of those on a surface. The reaction was listed by rule, so the same pair may react faster in another way, and its molecules may never have been made. Each is taken as a monomer, though some, such as BH3 and many of Al's, dimerise. Formulas show which atoms are joined, and no multiple bonds.", "method": {"program": "PySCF 2.15.1, in Gaussian basis sets with density fitting. Elements beyond Kr have scalar-relativistic core potentials, and lighter ones no relativity.", "search": "The learned potential OrbMol-v2 searched each molecule's shapes, conformers and spins. It sought the path from random guesses with the bonds half made, and by drawing the free molecules together, and followed each saddle down on both sides. Isomers of one complex are taken to interconvert freely.", "structures": "The lowest few forms of each molecule and the lowest path's saddles were relaxed in ωB97X-D3(BJ), in def2-TZVP with def2-SVP on C and H. So were that path's intermediates, and the reactants' complex and the deepest one where the potential binds them by over 34 kJ/mol, in one whole spin. That functional also gave the harmonic vibrations (by finite differences), the dipoles, the Mayer bond orders and the Hirshfeld charges, whose free atoms are spherical, spin-restricted Hartree–Fock ones.", "energies": "Single points on those structures in def2-TZVPD, with no counterpoise correction. ωB97M-V is the main method, and each molecule has the spin that is lowest in it. Open shells are unrestricted, and so is a singlet saddle, pair's complex or molecule with a partly filled d shell, where ωB97X-D3(BJ) finds that lower. Those states were tested for stability only in that functional, from which the others start. The d⁰ molecules of Cr, Ru and Os were tested too, unless a doubt says otherwise, but are taken as open shells only where all four functionals prefer that by 8 kJ/mol or more, since exact exchange favours it. Other singlet molecules are restricted and untested. r²SCAN has no exact exchange, and usually puts barriers too low. Spin–orbit coupling is left out, but for the levels of free O, OH and halogen atoms, which are from separate first-order PBE0 runs in our DFT code.", "thermal_terms": "Ideal gases at 1 bar, of rigid rotors with unscaled harmonic vibrations, each in one conformer. The entropy of modes under about 100 cm⁻¹ is damped by Grimme's formula. All the methods share these terms.", "rates": "Transition-state theory from the free reactants over each saddle, with Eckart's tunnelling. That is in series with their meeting, as hard spheres 5 Å across, and with the products' parting, by detailed balance with such a meeting (or for a single product, with its falling apart at kT/h). They're forward rates, in the limit of high pressure, with any complex in a steady state. An error of 10 kJ/mol changes one eightfold at 300 °C. The shared entropies' error can be tenfold too, and isn't in the spread."}, "known_errors": ["Against measurements on small molecules, ωB97M-V missed three of our five marks. Its reaction enthalpies are off by 7 kJ/mol on average (8%) in 27 cases with no transition metal, which passed, and by 20 (24%) in 14 with one, which missed. Its 16 rates of abstraction are off threefold on average, which passed. Its 12 other rates are off twentyfold, and their changes between like cases by 106%, which missed. The worst are its only two of transition metals: Ti(NMe2)4 with NH3 is ten million times too slow, for no known reason, and Fe(CO)4 with H2, which changes spin, 20,000 times too fast. Its 20 activation energies are off by 7 kJ/mol (42%), which missed. In that order CCSD(T), which lacks that Ti case, is off by 6%, 16%, elevenfold, eightfold and 21%. Four more cases have no calculated rate. Nearly all the rates are of silanes and germanes, and none is of Mo, W, Ru, Rh or Ir, nor of an exchange between centres, a silylation, an addition to an oxo or a transfer of O.", "In 47 random cases with a rate, most of them small, a separate search from other random starts gave one over ten times higher in 1 (2%), by 300,000 times, and over ten times lower in 2.", "DFT refines only the potential's lowest saddle for a stage, unless that fails. "], "molecules": {"Ir(acac)(cod)": {"spin": "singlet", "charges_e": ["Ir +0.20"], "dipole_D": 1.87, "symmetry_number": 2}, "CH3OH": {"spin": "singlet", "reacting_bonds": ["O–H 0.96 Å, order 0.98"], "charges_e": ["O -0.26"], "dipole_D": 1.78, "symmetry_number": 1}, "IrH(CH3O)(acac)(cod)": {"spin": "singlet", "reacting_bonds": ["Ir–O 2.00 Å, order 0.71", "Ir–H 1.56 Å, order 0.87"], "charges_e": ["Ir +0.35"], "dipole_D": 2.96, "symmetry_number": 1}}, "the_parted_bond_in_the_product": "O–H 2.48 Å, order 0.00", "reaction_enthalpy_at_298_K_kJ_mol": {"ωB97M-V": 29.7, "PW6B95-D3(BJ)": 43.3, "PBE0-D3(BJ)": 39.2, "r²SCAN-D4": 14.9, "range": "28.4 kJ/mol, 89% of their mean size", "signs": "agree"}, "of_which_zero_point_kJ_mol": 3.5, "reaction_entropy_at_298_K_J_mol_K": -164.9, "ωB97M-V_reaction_free_energy_at_1_bar_kJ_mol": {"100 °C": 91.6, "200 °C": 108.7, "300 °C": 125.6, "400 °C": 142.4}, "paths": [{"whole_spin": "singlet", "tries": 184, "path": "The lowest found. A lower one may exist.", "stages": [{"saddle_between": "the reactants' complex and the product, by descents on the potential, whose saddle is like this one", "imaginary_mode_cm-1": "1271i", "enthalpy_over_the_free_reactants_at_298_K_kJ_mol": {"ωB97M-V": 130.4, "PW6B95-D3(BJ)": 137.7, "PBE0-D3(BJ)": 128.2, "r²SCAN-D4": 103.8, "range": "33.9 kJ/mol, 27% of their mean size", "signs": "agree"}, "of_which_zero_point_kJ_mol": -4.7, "entropy_at_298_K_J_mol_K": -171.8, "parting": ["O–H 1.41 Å, order 0.33"], "forming": ["Ir–O 2.15 Å, order 0.47", "Ir–H 1.62 Å, order 0.59"], "charge_on_the_first_reactants_atoms_e": 0.14, "structure_Å": "Ir 0.00 0.00 0.00; C -3.46 2.86 -0.15; H -2.89 3.74 0.19; H -4.15 3.15 -0.96; H -4.04 2.50 0.71; C -2.49 1.78 -0.57; O -1.66 1.43 0.31; C -2.58 1.25 -1.88; H -3.37 1.66 -2.52; C -1.78 0.24 -2.43; C -2.07 -0.24 -3.83; H -1.16 -0.15 -4.44; H -2.33 -1.31 -3.79; H -2.89 0.31 -4.31; O -0.81 -0.36 -1.87; C 1.19 -0.48 1.70; H 0.63 -1.21 2.29; C 0.76 0.86 1.79; H -0.11 1.06 2.42; C 1.68 2.05 1.53; H 1.40 2.87 2.20; H 2.71 1.78 1.80; C 1.61 2.52 0.06; H 2.56 3.01 -0.24; H 0.83 3.29 -0.02; C 1.24 1.40 -0.89; H 0.82 1.74 -1.84; C 1.87 0.10 -0.90; H 1.85 -0.43 -1.86; C 3.06 -0.24 0.00; H 3.63 0.67 0.21; H 3.74 -0.91 -0.53; C 2.59 -0.91 1.31; H 2.57 -2.00 1.16; H 3.30 -0.72 2.13; C -2.27 -2.03 0.05; H -2.83 -2.78 0.64; H -2.96 -1.19 -0.18; H -1.97 -2.48 -0.90; O -1.17 -1.60 0.82; H 0.06 -1.62 0.13"}]}], "rates": {"°C": [100, 200, 300, 400], "log10_rate_constant_cm3_per_molecule_and_s": {"ωB97M-V": [-33.2, -29.4, -26.8, -25.0], "PW6B95-D3(BJ)": [-34.2, -30.2, -27.5, -25.6], "PBE0-D3(BJ)": [-32.9, -29.1, -26.6, -24.8], "r²SCAN-D4": [-29.4, -26.4, -24.4, -22.9], "range": [4.8, 3.8, 3.1, 2.7]}, "ωB97M-V_log10_chance_per_collision": [-23.8, -20.0, -17.5, -15.7], "ωB97M-V_limited_at_300_°C_by": "a saddle", "ωB97M-V_tunnelling_factor_at_the_highest_saddle": [3.4, 2.0, 1.6, 1.4]}, "doubts": ["A single product has to lose its energy in collisions, so at a reactor's low pressure the rate can be far lower, or the product may fall apart in another way.", "Some of these results are doubtful; see the notes after them."], "notes_on_the_results": {"doubts": ["In ωB97X-D3(BJ) IrH(CH3O)(acac)(cod) has a singlet form at least 59 kJ/mol lower, in which a new O–H bond has formed and a ligand has left the Ir, so it may not last."]}, "run_times": ["search over shapes, conformers and spins, with the learned potential OrbMol-v2, 2 runs (35 to 41 atoms): 185 to 476 s each on 16 vCPUs (AMD EPYC).", "ωB97X-D3(BJ) relaxations and vibrations, and single points in four functionals, in PySCF (35 atoms): 6,619 s on 16 vCPUs (AMD EPYC).", "search over shapes, conformers and spins, with the learned potential OrbMol-v2 (6 atoms): 12 s on 4 vCPUs (AMD EPYC).", "ωB97X-D3(BJ) relaxations and vibrations, and single points in four functionals, in PySCF (6 atoms): 31 s on 4 vCPUs (AMD EPYC).", "ωB97X-D3(BJ) relaxations and vibrations, and single points in four functionals, in PySCF (41 atoms): 17,816 s on 32 vCPUs (AMD EPYC).", "search for a reaction's path, with the learned potential OrbMol-v2, 2 runs (41 atoms): 1,790 to 2,971 s each on 16 vCPUs (AMD EPYC, Intel Xeon).", "ωB97X-D3(BJ) saddle search and vibrations, and single points in four functionals, in PySCF (41 atoms): 9,772 s on 32 vCPUs (AMD EPYC)."]}